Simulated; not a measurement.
{"formula": "Rb2LiAl3H12", "space_group": "R-3m", "property": "band gap", "method": {"name": "HSE06, without phonons or spin–orbit coupling, but for the values that name the coupling", "program": "dft", "known_error": "In our tests on crystals other than halides to which it gave 4 to 6 eV, HSE06 missed 14 measured band gaps by 0.4 eV on average, nearly always too narrow, and 28 edges of absorption by as much, either way."}, "structure": {"cell": {"a": 6.598, "c": 16.491}, "sites": [["Rb", "6c", 0, 0, 0.3795], ["Li", "3a", 0, 0, 0], ["Al", "9d", 0.5, 0, 0.5], ["H", "18h", 0.1303, 0.8697, 0.1801], ["H", "18h", 0.1445, 0.8555, 0.934]], "relaxed_in": "r²SCAN", "starting_structure": "a guess, made by putting other elements into another crystal's structure, and relaxing or resizing it with learned potentials"}, "values": {"band_gap_eV": 4.19, "gap_type": "direct", "valence_top_at": "Γ", "conduction_bottom_at": "Γ", "least_direct_gap_eV": 4.19, "band_gap_with_spin_orbit_eV": 4.19}, "ground_state": {"method": "r²SCAN", "program": "dft", "energy_above_hull_meV_per_atom": 1, "band_gap_eV": 3.75, "magnetic_order": "none"}, "notes_on_the_results": {"notes": ["Spin–orbit coupling doesn't change the gap in r²SCAN on this structure, and so is taken not to change HSE06's."]}, "run_times": {"this_property": ["HSE06 single point with band energies (18 atoms, 3×3×3 k-mesh, bands at 6 k-points): 10 s on 16 vCPUs (Intel Xeon).", "r²SCAN+SOC single point with band energies (18 atoms, 4×4×4 k-mesh, with a search for the band edges over many further k-points): 12 s on 16 vCPUs (Intel Xeon).", "Together these used 5.9 vCPU-minutes.", "Of these, the runs added for a study of the band edges with spin–orbit coupling (methods run: r²SCAN+SOC) used 3.2 vCPU-minutes.", "A calculation may also rest on runs that weren't added for it."]}}